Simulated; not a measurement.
{"formula": "Fr2RbGdF6", "space_group": "Fm-3m", "property": "effective masses", "method": {"name": "r²SCAN without spin–orbit coupling or phonons, as the bare bands' conductivity masses, averaged over each edge's carriers at 300 K", "program": "The DFT code and BoltzTraP2 26.3.1"}, "notes": ["The distance to the next band is the least at one k-point, among the states within 0.1 eV of the edge.", "A density-of-states mass is that of one band with both spins which would hold as many carriers.", "Spin–orbit coupling on its heavy atoms can change the masses markedly.", "The moments are held in their order, which a real crystal may have lost at 300 K. Another order, even of nearly the same energy, can halve or double a heavy mass.", "The remaining notes are on the crystal's structure and ground state.", "Nearly all the compounds of Fr from which the hull is built are copies of like elements' compounds, so a missing competing phase is likelier than usual.", "The gap of a halide in r²SCAN is typically 25 to 35% too narrow, by our tests.", "With spin–orbit coupling a gap in r²SCAN is usually too narrow, so it needn't be nearer the real one than the gap without.", "r²SCAN can choose the wrong magnetic order, or give one to a crystal that really has none."], "caution": "Some of these results are doubtful; see the notes after them.", "values": {"electron_mass_mₑ": 0.43, "electron_density_of_states_mass_mₑ": 0.29, "effective_density_of_conduction_states_at_300_K_per_cm3": 4e+18, "conduction_bottom_at": "Γ", "distance_to_the_next_conduction_band_of_its_spin_eV": 0.42, "distance_to_the_conduction_bottom_of_the_other_spin_eV": 0.05, "hole_mass_mₑ": 8.0, "hole_density_of_states_mass_mₑ": 26, "effective_density_of_valence_states_at_300_K_per_cm3": 3.4e+21, "valence_top_at": "X", "distance_to_the_next_valence_band_of_its_spin_eV": 0.0, "distance_to_the_valence_top_of_the_other_spin_eV": 0.91}, "structure": {"cell": {"a": 9.783}, "sites": [["Fr", "8c", 0.25, 0.25, 0.25], ["Rb", "4a", 0, 0, 0], ["Gd", "4b", 0.5, 0.5, 0.5], ["F", "24e", 0.2739, 0, 0]], "relaxed_in": "r²SCAN", "starting_structure": "a guess, made by putting other elements into another crystal's structure, with its cell estimated from like compounds, by learned potentials and a fit to DFT's volumes"}, "ground_state": {"method": "r²SCAN", "program": "dft", "energy_above_hull_meV_per_atom": 0, "magnetic_order": "ferromagnetic", "kind_of_order_is_decided_in_this_method": false}, "notes_on_the_results": {"notes": ["The valence band comes within 0.02 eV of its top at Γ too.", "Two bands of one spin meet at the valence top, to within 5 meV.", "The remaining notes are on the crystal's structure and ground state.", "The magnetic order is undecided, since the lowest states are too close to rank with confidence.", "The gap depends on the order: in r²SCAN and on the same k-points, another state, with opposed spins and no net moment, has a gap that is 0.07 eV wider."], "on_the_method": {"known_error": "We have no test on magnets or on bands as narrow as its holes', whose masses depend strongly on the functional, and whose real carriers often hop as small polarons."}}, "run_times": {"this_property": ["r²SCAN single point with band energies, 3 runs (10 atoms, 6×6×6 k-mesh, spin-polarised): from 40 s (bands at 1 k-point) to 49 s (bands at 16 k-points) on 4 vCPUs (Intel Xeon), summing to 2.2 min.", "r²SCAN single point with band energies, 4 runs (10 atoms, 6×6×6 k-mesh, spin-polarised): from 26 s (bands at 88 k-points) to 69 s (bands at 320 k-points) on 16 vCPUs (Intel Xeon), summing to 3.1 min.", "BoltzTraP2, band interpolation and Boltzmann transport (10 atoms, 8 bands, 279 irreducible k-points): 12 s on 4 vCPUs (AMD EPYC).", "Together these used 59 vCPU-minutes."]}}